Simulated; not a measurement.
{"series": "Adsorption of the hydrides of Ge, As, Se and Br on amorphous SiO₂ with 4.1 Si–CH₃ per nm²", "what_changes": "the element", "about": "These values are gathered from the members' own records, and the series may have further members that aren't given here. A pair of members is compared in the methods that have both. The methods disagree on it if two put it in opposite orders, each by more than any stated margin, and it's otherwise too close to tell if one is within that margin. Signs are counted likewise. A percentage is null where the mean size is within the margin. Agreement between methods doesn't show that they're right.", "quantities": [{"quantity": "adsorption energy, in eV", "methods_and_checks": ["Plane-wave PAW DFT, with one adsorbate in a periodic slab's cell. A learned potential proposed the poses, r²SCAN+rVV10 relaxed the best, and the other functionals took its lowest structure, which they relaxed again on metals and left as it was elsewhere, so another form may be lower in them. Each value is for the lowest structure found in which the adsorbate stays whole, counted from the clean slab and the free adsorbate, and is negative for binding. A member that reacted in every start, or in effect in its lowest structure, is missing. Reactions weren't searched for and no barrier was calculated, so a member with no remark on a lower product may be only metastable too. Members can also differ in their cell, as each one's coverage shows, and unlike surfaces in their slab's thickness and in how fully they're ended."], "members": [{"member": "GeH4", "note": "0.7 per nm²; no bond to the surface, reaching below the outermost atoms; its class is unchecked against measurements", "r²SCAN+rVV10": -0.29, "rev-vdW-DF2": -0.29, "RPBE-D3": -0.32, "HSE06-D3": -0.41, "ωB97M-V": -0.35}, {"member": "AsH3", "note": "0.7 per nm²; no bond to the surface, reaching below the outermost atoms; its class is unchecked against measurements", "r²SCAN+rVV10": -0.3, "rev-vdW-DF2": -0.29, "RPBE-D3": -0.33, "HSE06-D3": -0.42, "ωB97M-V": -0.33}, {"member": "HBr", "note": "0.7 per nm²; hydrogen-bonded, reaching below the outermost atoms; its class is unchecked against measurements", "r²SCAN+rVV10": -0.37, "rev-vdW-DF2": -0.35, "RPBE-D3": -0.38, "HSE06-D3": -0.44, "ωB97M-V": -0.36}], "agreement": {"margin": 0.05, "all methods": {"on_each_member's_sign": {"agree": 3, "disagree": 0}, "on_each_pair's_order": {"agree": 0, "disagree": 0, "too_close_to_tell": 3}}, "rev-vdW-DF2 against r²SCAN+rVV10": {"on_each_member's_sign": {"agree": 3, "disagree": 0}, "on_each_pair's_order": {"agree": 2, "disagree": 0, "too_close_to_tell": 1}, "mean_difference": 0.01, "mean_absolute_difference_as_percent_of_the_mean_size": 3.1, "mean_absolute_difference_in_changes_between_members_as_percent_of_their_mean_size": 25.0}, "RPBE-D3 against r²SCAN+rVV10": {"on_each_member's_sign": {"agree": 3, "disagree": 0}, "on_each_pair's_order": {"agree": 1, "disagree": 0, "too_close_to_tell": 2}, "mean_difference": -0.0233, "mean_absolute_difference_as_percent_of_the_mean_size": 7.3, "mean_absolute_difference_in_changes_between_members_as_percent_of_their_mean_size": 25.0}, "HSE06-D3 against r²SCAN+rVV10": {"on_each_member's_sign": {"agree": 3, "disagree": 0}, "on_each_pair's_order": {"agree": 0, "disagree": 0, "too_close_to_tell": 3}, "mean_difference": -0.103, "mean_absolute_difference_as_percent_of_the_mean_size": 32.3, "mean_absolute_difference_in_changes_between_members_as_percent_of_their_mean_size": 62.5}, "ωB97M-V against r²SCAN+rVV10": {"on_each_member's_sign": {"agree": 3, "disagree": 0}, "on_each_pair's_order": {"agree": 0, "disagree": 0, "too_close_to_tell": 3}, "mean_difference": -0.0267, "mean_absolute_difference_as_percent_of_the_mean_size": 10.4, "mean_absolute_difference_in_changes_between_members_as_percent_of_their_mean_size": 87.5}}}]}